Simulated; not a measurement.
{"series": "NH₂ replaced by X (1.0 per nm², or 1/12 for each (1×1) cell of the unreconstructed face), on GaN(0001), with NH₂ on three in four of the top Ga atoms and NH₃ on the rest", "what_changes": "the halogen X", "about": "These values are gathered from the members' own records, and the series may have further members that aren't given here. A pair of members is compared in the methods that have both. The methods disagree on it if two put it in opposite orders, each by more than any stated margin, and it's otherwise too close to tell if one is within that margin. Signs are counted likewise. A percentage is null where the mean size is within the margin. Agreement between methods doesn't show that they're right.", "quantities": [{"quantity": "the mean energy of NH₂(surface) + HX(g) → X(surface) + NH₃(g), in eV", "methods_and_checks": ["r²SCAN+rVV10, on the lowest structures that a search on learned potentials and DFT's relaxations found. A mean or a change counts from the starting surface. RPBE, rev-vdW-DF2 and HSE06 are single points on the r²SCAN+rVV10 structures and lattice, and of those only rev-vdW-DF2 has dispersion. The cell keeps the untreated lattice, so a modified layer can be strained. Energies have no zero-point, thermal or spin–orbit terms, and none is a barrier. These values haven't been checked against measurements."], "members": [{"member": "F", "note": "The added atoms lie on the surface, and break none of its back bonds.", "r²SCAN+rVV10": -1.29, "RPBE": -1.54, "rev-vdW-DF2": -1.25, "HSE06": -1.35}, {"member": "Cl", "note": "The added atoms lie on the surface, and break none of its back bonds.", "r²SCAN+rVV10": -1.33, "RPBE": -1.26, "rev-vdW-DF2": -1.29, "HSE06": -1.32}, {"member": "Br", "note": "The added atoms lie on the surface, and break none of its back bonds.", "r²SCAN+rVV10": -1.29, "RPBE": -1.13, "rev-vdW-DF2": -1.23, "HSE06": -1.25}], "agreement": {"margin": 0.03, "all methods": {"on_each_member's_sign": {"agree": 3, "disagree": 0}, "on_each_pair's_order": {"agree": 1, "disagree": 1, "too_close_to_tell": 1}}, "RPBE against r²SCAN+rVV10": {"on_each_member's_sign": {"agree": 3, "disagree": 0}, "on_each_pair's_order": {"agree": 1, "disagree": 1, "too_close_to_tell": 1}, "mean_difference": -0.00667, "mean_absolute_difference_as_percent_of_the_mean_size": 12.3, "mean_absolute_difference_in_changes_between_members_as_percent_of_their_mean_size": null}, "rev-vdW-DF2 against r²SCAN+rVV10": {"on_each_member's_sign": {"agree": 3, "disagree": 0}, "on_each_pair's_order": {"agree": 2, "disagree": 0, "too_close_to_tell": 1}, "mean_difference": 0.0467, "mean_absolute_difference_as_percent_of_the_mean_size": 3.6, "mean_absolute_difference_in_changes_between_members_as_percent_of_their_mean_size": null}, "HSE06 against r²SCAN+rVV10": {"on_each_member's_sign": {"agree": 3, "disagree": 0}, "on_each_pair's_order": {"agree": 1, "disagree": 0, "too_close_to_tell": 2}, "mean_difference": -0.00333, "mean_absolute_difference_as_percent_of_the_mean_size": 2.8, "mean_absolute_difference_in_changes_between_members_as_percent_of_their_mean_size": null}}}, {"quantity": "the rise of the vacuum level over the slab's inside, in eV", "methods_and_checks": ["r²SCAN+rVV10, on the lowest structures that a search on learned potentials and DFT's relaxations found. A mean or a change counts from the starting surface. RPBE, rev-vdW-DF2 and HSE06 are single points on the r²SCAN+rVV10 structures and lattice, and of those only rev-vdW-DF2 has dispersion. The cell keeps the untreated lattice, so a modified layer can be strained. Energies have no zero-point, thermal or spin–orbit terms, and none is a barrier. These values haven't been checked against measurements."], "members": [{"member": "F", "r²SCAN+rVV10": 0.2, "RPBE": 0.19, "rev-vdW-DF2": 0.19, "HSE06": 0.21}, {"member": "Cl", "r²SCAN+rVV10": 0.31, "RPBE": 0.3, "rev-vdW-DF2": 0.29, "HSE06": 0.32}, {"member": "Br", "r²SCAN+rVV10": 0.35, "RPBE": 0.33, "rev-vdW-DF2": 0.33, "HSE06": 0.35}], "agreement": {"margin": 0.03, "all methods": {"on_each_member's_sign": {"agree": 3, "disagree": 0}, "on_each_pair's_order": {"agree": 2, "disagree": 0, "too_close_to_tell": 1}}, "RPBE against r²SCAN+rVV10": {"on_each_member's_sign": {"agree": 3, "disagree": 0}, "on_each_pair's_order": {"agree": 2, "disagree": 0, "too_close_to_tell": 1}, "mean_difference": -0.0133, "mean_absolute_difference_as_percent_of_the_mean_size": 4.7, "mean_absolute_difference_in_changes_between_members_as_percent_of_their_mean_size": 6.7}, "rev-vdW-DF2 against r²SCAN+rVV10": {"on_each_member's_sign": {"agree": 3, "disagree": 0}, "on_each_pair's_order": {"agree": 3, "disagree": 0}, "mean_difference": -0.0167, "mean_absolute_difference_as_percent_of_the_mean_size": 5.8, "mean_absolute_difference_in_changes_between_members_as_percent_of_their_mean_size": 6.7}, "HSE06 against r²SCAN+rVV10": {"on_each_member's_sign": {"agree": 3, "disagree": 0}, "on_each_pair's_order": {"agree": 2, "disagree": 0, "too_close_to_tell": 1}, "mean_difference": 0.00667, "mean_absolute_difference_as_percent_of_the_mean_size": 2.3, "mean_absolute_difference_in_changes_between_members_as_percent_of_their_mean_size": 6.7}}}]}